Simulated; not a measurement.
{"formula": "ScHf3Pd4", "space_group": "Pm", "property": "plasma frequency and Fermi velocity", "method": {"name": "r²SCAN", "program": "The DFT code and BoltzTraP2 26.3.1", "known_error": "In our tests on 28 metals, its plasma frequencies missed the measured ones by 13% in the median and were mostly too high, most of all in the magnets Fe and FeSn, at 1.7 and 2.6 times the measured."}, "notes": ["BoltzTraP2 interpolated the bands from 1022 irreducible k-points. The sums over the Fermi surface are at 300 K, without spin–orbit coupling. The plasma frequency is Drude's, unscreened. All electrons are taken to have one mean free path λ, which isn't calculated. Correlations that make electrons heavier are left out."], "structure": {"cell": {"a": 5.241, "b": 4.46, "c": 6.356, "beta": 90.47}, "sites": [["Sc", "1a", 0, 0, 0], ["Hf", "1a", 0.2036, 0, 0.499], ["Hf", "1b", 0.4996, 0.5, 0.1372], ["Hf", "1b", 0.6976, 0.5, 0.634], ["Pd", "1a", 0.5064, 0, 0.8613], ["Pd", "1a", 0.6891, 0, 0.3574], ["Pd", "1b", 0.0121, 0.5, 0.2842], ["Pd", "1b", 0.1899, 0.5, 0.7716]], "relaxed_in": "r²SCAN", "starting_structure": "a guess, made by putting other elements into another crystal's structure, and relaxing or resizing it with learned potentials"}, "values": {"plasma_frequency_eV": 2.96, "rms_fermi_velocity_1e5_m_per_s": 2.93, "resistivity_times_mean_free_path_1e-16_ohm_m2": 18.0, "lowest_plasma_frequency_eV": 2.62, "highest_plasma_frequency_eV": 3.17, "resistivity_times_mean_free_path_along_best_axis_1e-16_ohm_m2": 15.2, "resistivity_times_mean_free_path_along_worst_axis_1e-16_ohm_m2": 22.6}, "ground_state": {"method": "r²SCAN", "program": "dft", "energy_above_hull_meV_per_atom": 19, "magnetic_order": "none"}, "notes_on_the_results": {"notes": ["The plasma frequency is 3.17 eV at 6° from the normal to the ab plane, 3.06 along b and 2.62 at 6° from a, with a root mean square of 2.96. On their own k-mesh, these sums have 0.72 states per eV and atom at the Fermi level.", "The resistivity times λ is 15.2 × 10⁻¹⁶ Ω m² at 6° from the normal to the ab plane, 17.6 along b and 22.6 at 6° from a, with a harmonic mean of 18.0."]}, "run_times": {"this_property": ["r²SCAN single point with band energies, 5 runs (8 atoms, 288 k-points): from 16 s (bands at 147 k-points) to 32 s (bands at 320 k-points) on 16 vCPUs, summing to 2.1 min.", "BoltzTraP2, band interpolation and Boltzmann transport, 3 runs (8 atoms, 6 bands): from 3 s (384 irreducible k-points) to 6 s (1,022 irreducible k-points) on 4 vCPUs (AMD EPYC), summing to 13 s.", "Together these used 34 vCPU-minutes."]}}